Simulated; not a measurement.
{"reaction": "SiI2(OCH3)2 + HI → SiI3OCH3 + CH3OH", "what": "Protolysis in the gas: the I of HI takes the place of CH3O on Si, and that leaves with its H.", "about": "One reaction of two uncharged molecules in the gas. The first is a precursor for atomic layer or chemical vapour deposition, a fragment of one or the product of its earlier exchanges, and the other a co-reactant, etchant, by-product or radical that it may meet. Such reactions run where doses overlap, and are only analogues of those on a surface. The reaction was listed by rule, so the same pair may react faster in another way, and its molecules may never have been made. Each is taken as a monomer, though some, such as BH3 and many of Al's, dimerise. Formulas show which atoms are joined, and no multiple bonds.", "method": {"program": "PySCF 2.15.1, in Gaussian basis sets with density fitting. Elements beyond Kr have scalar-relativistic core potentials, and lighter ones no relativity.", "search": "The learned potential OrbMol-v2 searched each molecule's shapes, conformers and spins. It sought the path from random guesses with the bonds half made, and by drawing the free molecules together, and followed each saddle down on both sides. Isomers of one complex are taken to interconvert freely.", "structures": "The lowest few forms of each molecule and the lowest path's saddles were relaxed in ωB97X-D3(BJ), in def2-TZVP with def2-SVP on C and H. So were that path's intermediates, and the reactants' complex and the deepest one where the potential binds them by over 34 kJ/mol, in one whole spin. That functional also gave the harmonic vibrations (by finite differences), the dipoles, the Mayer bond orders and the Hirshfeld charges, whose free atoms are spherical, spin-restricted Hartree–Fock ones.", "energies": "Single points on those structures in def2-TZVPD, with no counterpoise correction. ωB97M-V is the main method, and each molecule has the spin that is lowest in it. Open shells are unrestricted, and so is a singlet saddle, pair's complex or molecule with a partly filled d shell, where ωB97X-D3(BJ) finds that lower. Those states were tested for stability only in that functional, from which the others start. The d⁰ molecules of Cr, Ru and Os were tested too, unless a doubt says otherwise, but are taken as open shells only where all four functionals prefer that by 8 kJ/mol or more, since exact exchange favours it. Other singlet molecules are restricted and untested. r²SCAN has no exact exchange, and usually puts barriers too low. Spin–orbit coupling is left out, but for the levels of free O, OH and halogen atoms, which are from separate first-order PBE0 runs in our DFT code.", "CCSD(T)": "On restricted Hartree–Fock orbitals with a frozen core, in def2-TZVPP, plus MP2's change on going to def2-QZVPP. It isn't extrapolated to a complete basis. Transition metals' outer s and p shells, and the d shells of Ga to Br and In to I, are correlated in these valence bases with no counterpoise correction, which overbinds their saddles and complexes (by up to 26 kJ/mol, or 39%, in a few tests in MP2).", "thermal_terms": "Ideal gases at 1 bar, of rigid rotors with unscaled harmonic vibrations, each in one conformer. The entropy of modes under about 100 cm⁻¹ is damped by Grimme's formula. All the methods share these terms.", "rates": "Transition-state theory from the free reactants over each saddle, with Eckart's tunnelling. That is in series with their meeting, as hard spheres 5 Å across, and with the products' parting, by detailed balance with such a meeting (or for a single product, with its falling apart at kT/h). They're forward rates, in the limit of high pressure, with any complex in a steady state. An error of 10 kJ/mol changes one eightfold at 300 °C. The shared entropies' error can be tenfold too, and isn't in the spread."}, "known_errors": ["Against measurements on small molecules, ωB97M-V missed three of our five marks. Its reaction enthalpies are off by 7 kJ/mol on average (8%) in 27 cases with no transition metal, which passed, and by 20 (24%) in 14 with one, which missed. Its 16 rates of abstraction are off threefold on average, which passed. Its 12 other rates are off twentyfold, and their changes between like cases by 106%, which missed. The worst are its only two of transition metals: Ti(NMe2)4 with NH3 is ten million times too slow, for no known reason, and Fe(CO)4 with H2, which changes spin, 20,000 times too fast. Its 20 activation energies are off by 7 kJ/mol (42%), which missed. In that order CCSD(T), which lacks that Ti case, is off by 6%, 16%, elevenfold, eightfold and 21%. Four more cases have no calculated rate. Nearly all the rates are of silanes and germanes, and none is of Mo, W, Ru, Rh or Ir, nor of an exchange between centres, a silylation, an addition to an oxo or a transfer of O.", "In 47 random cases with a rate, most of them small, a separate search from other random starts gave one over ten times higher in 1 (2%), by 300,000 times, and over ten times lower in 2.", "DFT refines only the potential's lowest saddle for a stage, unless that fails. "], "molecules": {"SiI2(OCH3)2": {"spin": "singlet", "reacting_bonds": ["Si–O 1.61 Å, order 1.31"], "charges_e": ["Si +0.38"], "dipole_D": 0.13, "symmetry_number": 2}, "HI": {"spin": "singlet", "reacting_bonds": ["H–I 1.61 Å, order 0.99"], "dipole_D": 0.51, "symmetry_number": 1}, "SiI3OCH3": {"spin": "singlet", "reacting_bonds": ["Si–I 2.39 Å, order 1.23"], "charges_e": ["Si +0.27"], "dipole_D": 1.62, "symmetry_number": 1}, "CH3OH": {"spin": "singlet", "reacting_bonds": ["H–O 0.96 Å, order 0.98"], "dipole_D": 1.78, "symmetry_number": 1}}, "reaction_enthalpy_at_298_K_kJ_mol": {"ωB97M-V": 47.7, "PW6B95-D3(BJ)": 39.6, "PBE0-D3(BJ)": 34.3, "r²SCAN-D4": 46.3, "CCSD(T)": 45.1, "range": "13.4 kJ/mol, 31% of their mean size", "signs": "agree"}, "of_which_zero_point_kJ_mol": 9.9, "reaction_entropy_at_298_K_J_mol_K": 24.1, "ωB97M-V_reaction_free_energy_at_1_bar_kJ_mol": {"100 °C": 38.6, "200 °C": 36.3, "300 °C": 34.0, "400 °C": 31.8}, "paths": [{"whole_spin": "singlet", "tries": 144, "path": "The lowest found. A lower one may exist.", "stages": [{"saddle_between": "the reactants' complex and the products' complex, by descents on the potential, whose saddle is like this one", "imaginary_mode_cm-1": "120i", "enthalpy_over_the_free_reactants_at_298_K_kJ_mol": {"ωB97M-V": 87.0, "PW6B95-D3(BJ)": 80.7, "PBE0-D3(BJ)": 73.2, "r²SCAN-D4": 82.0, "CCSD(T)": 87.5, "range": "14.3 kJ/mol, 17% of their mean size", "signs": "agree"}, "of_which_zero_point_kJ_mol": 12.8, "entropy_at_298_K_J_mol_K": -156.9, "parting": ["Si–O 1.77 Å, order 0.85", "H–I 2.11 Å, order 0.35"], "forming": ["Si–I 3.05 Å, order 0.44", "H–O 1.04 Å, order 0.69"], "charge_on_the_first_reactants_atoms_e": 0.22, "structure_Å": "C 0.00 0.00 0.00; H 0.20 0.69 -0.83; H -0.32 0.54 0.90; H -0.74 -0.76 -0.28; O 1.26 -0.65 0.31; Si 1.41 -1.96 1.50; I 3.45 -2.17 2.76; I 0.15 -3.95 1.00; O 0.42 -1.15 2.53; C 0.01 -1.62 3.81; H -0.56 -2.56 3.71; H -0.63 -0.86 4.26; H 0.88 -1.80 4.46; I 3.09 -2.61 -0.96; H 1.82 -1.00 -0.49"}]}], "rates": {"°C": [100, 200, 300, 400], "log10_rate_constant_cm3_per_molecule_and_s": {"ωB97M-V": [-26.8, -24.1, -22.4, -21.1], "PW6B95-D3(BJ)": [-25.9, -23.4, -21.8, -20.6], "PBE0-D3(BJ)": [-24.9, -22.6, -21.1, -20.0], "r²SCAN-D4": [-26.1, -23.6, -21.9, -20.7], "CCSD(T)": [-26.9, -24.2, -22.4, -21.1], "range": [2.0, 1.6, 1.3, 1.1]}, "ωB97M-V_log10_chance_per_collision": [-17.2, -14.5, -12.8, -11.6], "ωB97M-V_limited_at_300_°C_by": "a saddle", "ωB97M-V_tunnelling_factor_at_the_highest_saddle": [1.0, 1.0, 1.0, 1.0]}, "run_times": ["search over shapes, conformers and spins, with the learned potential OrbMol-v2, 4 runs (2 to 13 atoms): 7 to 34 s each on 4 vCPUs (AMD EPYC, Intel Xeon).", "ωB97X-D3(BJ) relaxations and vibrations, and single points in four functionals, in PySCF, 2 runs (9 to 13 atoms): 638 to 2,122 s each on 8 vCPUs (AMD EPYC).", "ωB97X-D3(BJ) relaxations and vibrations, and single points in four functionals, in PySCF, 2 runs (2 to 6 atoms): 11 to 31 s each on 4 vCPUs (AMD EPYC).", "search for a reaction's path, with the learned potential OrbMol-v2, 2 runs (15 atoms): 231 to 428 s each on 16 vCPUs (AMD EPYC, Intel Xeon).", "ωB97X-D3(BJ) saddle search and vibrations, and single points in four functionals, in PySCF (15 atoms): 1,288 s on 16 vCPUs (Intel Xeon).", "CCSD(T) in a triple-zeta basis, and MP2 in that and a quadruple-zeta one, in PySCF, 2 runs (13 to 15 atoms): 2,379 to 9,154 s each on 32 vCPUs (Intel Xeon).", "CCSD(T) in a triple-zeta basis, and MP2 in that and a quadruple-zeta one, in PySCF, 2 runs (2 to 6 atoms): 5 to 21 s each on 4 vCPUs (AMD EPYC).", "CCSD(T) in a triple-zeta basis, and MP2 in that and a quadruple-zeta one, in PySCF (9 atoms): 1,403 s on 16 vCPUs (AMD EPYC)."]}